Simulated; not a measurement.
{"material": "Ibam SiSe₂(100) on Pnma LaInO₃(110)", "family": "junctions of semiconductors and insulators", "design": {"substrate": "LaInO3", "film": "SiSe2", "fit": 1}, "method": "One abrupt interface between two stoichiometric slabs in vacuum, at 0 K, with the film strained to the substrate. Indices are on the axes of each space group's standard setting. Each crystal was relaxed beforehand in r²SCAN+rVV10 in VASP. The learned potential PET-MAD ranked its faces and endings, and with D3 chose the arrangement, and but for magnetic metals and some other magnets set the film's thinning and inner displacements and each slab's far face, which DFT holds as they are. r²SCAN+rVV10 in our DFT code (PAW, 480 eV, dipole correction) relaxed up to 6 Å on each side of the interface, and the same atoms of each slab alone, for up to three pairs of endings. The values are those of the pair with the highest work of separation less the cost of its two cuts, which is the potential's less what the bare slabs gain in DFT. Band edges are those of the unstrained bulk crystals in HSE06, plus any spin–orbit shift from r²SCAN in VASP, lined up by the atoms' potentials in each slab's middle, and followed to the interface along any field there.", "check_against_measurements": {"summary": "The valence offsets were compared with published measurements on 103 pairs, whatever face was measured, and the conduction offsets on 40, many of them derived from measured gaps. They were 0.91 and 0.93 eV off (root mean square). Half of the valence offsets were within 0.38 eV, but 19 missed by over 1 eV, and the worst by 3.9 eV. Sorted afterwards, those with a face that is said to be made neutral by a partly filled plane, or with a warning of a field, did no better than predicting no change, and those with a gap of over 6 eV were about 1.2 eV off. The work and the dipole are unchecked. About a fifth of the library was added after this comparison: most of its magnets, ordered alloys and semimetals, every crystal of over 24 atoms, and those with Pr, Nd or a noble gas.", "properties": {"valence offset": {"bar": "missed, with a mean error in a change of 0.92 eV, against a bar of 0.35 and 1.76 for predicting no change", "least_change_taken_as_resolved": "0.95 eV"}, "conduction offset": {"bar": "missed, with a mean error in a change of 0.70 eV, against a bar of 0.35 and 1.42 for predicting no change", "least_change_taken_as_resolved": "0.95 eV"}}}, "known_limit": "Our DFT code often warns that a k-mesh, which is shifted off Γ, lacks the crystal's symmetry. For 107 bulk crystals with that warning, the HSE06 gaps were within 0.1 eV of VASP's. Its effect on the slabs is untested.", "warnings": ["Nothing tests how far the two crystals would react in time, or whether this interface could be grown. Other faces, endings or oxygen contents can give very different values."], "caution": "Some of these results are doubtful; see the notes after them.", "substrate": {"formula": "LaInO3", "space_group": "Pnma", "lattice_lengths_A": [5.941, 8.227, 5.723], "face": "(110)", "cells_in_the_ending": 1, "outer_planes_before_relaxing": "La, O₂ at 0.4 Å, O at 0.8 Å, In₂ at 1.5 Å (the cut goes through a plane of LaO₄, and leaves it partly filled, with O₂)", "on_the_relaxed_bare_face": "each element's outermost atom lies at a depth of 0.0 Å for La, 0.1 Å for O and 1.3 Å for In", "hse06_gap_eV": 4.35, "r2scan_rvv10_gap_without_spin_orbit_coupling_eV": 3.51, "spin_orbit_coupling_included": true, "bare_ionisation_energy_eV": 5.93, "bare_electron_affinity_eV": 1.58}, "film": {"formula": "SiSe2", "space_group": "Ibam", "lattice_lengths_A": [6.008, 9.642, 5.851], "face": "(100)", "cells_in_the_ending": 1, "outer_planes_before_relaxing": "Se₂, Si₂ at 1.3 Å, Se₂ at 2.6 Å", "on_the_relaxed_bare_face": "each element's outermost atom lies at a depth of 0.0 Å for Se and 1.3 Å for Si", "note": "The lattice lengths are the unstrained crystal's, and the bare levels the strained film's.", "hse06_gap_eV": 2.66, "r2scan_rvv10_gap_without_spin_orbit_coupling_eV": 2.04, "spin_orbit_coupling_included": true, "bare_ionisation_energy_eV": 6.2, "bare_electron_affinity_eV": 3.55}, "fit": "2 cells of SiSe₂(100) on 2 of LaInO₃(110), with [011] along [001], in 116.2 Å² and 232 atoms; the film is strained by +3.7% and −0.7% in the plane and −2.0% along its normal", "values": {"valence_offset_eV": 0.02, "conduction_offset_eV": -1.67, "work_of_separation_J_per_m2": 0.22, "shortest_distance_across_A": 2.6, "interface_dipole_eV": 0.29, "alignment": "between types I and II, as the two valence edges are nearly level"}, "standard_errors": {}, "definitions": {"valence_offset_eV": "The film's valence edge less the substrate's.", "conduction_offset_eV": "The film's conduction edge less the substrate's.", "work_of_separation_J_per_m2": "The energy to part the interface into two relaxed slabs, with the film still strained.", "shortest_distance_across_A": "The shortest distance between an atom of the substrate and one of the film.", "interface_dipole_eV": "How far joining raises the film's levels against the substrate's, from where a common vacuum level puts them."}, "search": ["the learned potential PET-MAD, with D3's dispersion, relaxed 32 placings of 2 pairs of endings, and has a work of separation of 0.33 J/m² for this one", "LaInO₃ ends, before relaxing and in one cell of its face, in La, O₂ at 0.4 Å, O at 0.8 Å, In₂ at 1.5 Å (the cut goes through a plane of LaO₄, and leaves it partly filled, with O₂)", "SiSe₂ ends, before relaxing and in one cell of its face, in Se₂, Si₂ at 1.3 Å, Se₂ at 2.6 Å"], "other_endings": ["in the same DFT with LaInO₃ ending in O₂, LaO at 0.6 Å, In₂ at 1.4 Å, LaO at 2.2 Å (the cut goes through a plane of LaO₃, and leaves it partly filled, with O₂), which ranks 0.04 J/m² behind: valence offset +0.88 eV, conduction offset −0.81 eV, dipole +0.17 eV and work of separation 0.20 J/m², with a bare ionisation energy of 6.92 eV for LaInO₃ and Se–O nearest across (its joined cell's furthest atom, of O, moved 0.74 Å)"], "bonding": "shortest distance across 2.60 Å (Se–O, the film's atom first); contacts within 1.17 times their covalent radii and 0.7 Å of both atoms' shortest: Se–La 1.7 per nm² at 3.23–3.27 Å", "structure": {"cell_A": [[-11.447, 0.0, 0.0], [-5.723, -10.147, 0.0], [0.0, 0.0, 51.2]], "symbols": "La O O O In In O La O O O O La O In In O La O O O O La O In In O La O O O O La O In In O La O O O O La O In In O La O O O O La O In In O La O O O O La O In In O La O O O O La O In In O O O La La O O O In In O La O O O O La O In In O La O O O O La O In In O La O O O O La O In In O La O O O O La O In In O La O O O O La O In In O La O O O O La O In In O La O O O O La O In In O O O La Se Se Si Si Se Se Se Se Si Si Se Se Se Se Si Si Se Se Se Se Si Si Se Se Se Se Si Si Se Se Se Se Si Si Se Se Se Se Si Si Se Se Se Se Si Si Se Se Se Se Si Si Se Se Se Se Si Si Se Se Se Se Si Si Se Se Se Se Si Si Se Se", "substrate_atoms": 160, "positions_from_the_learned_potential_A": [[-11.56, -9.65, 6.55], [-10.71, -1.63, 6.72], [-8.07, -9.9, 6.83], [-6.56, -7.49, 7.16], [-8.45, -8.08, 7.88], [-11.44, -3.04, 7.93], [-10.32, -9.2, 8.46], [-8.8, -1.11, 8.69], [-9.23, -6.39, 8.77], [-6.7, -4.47, 8.97], [-9.73, -3.26, 9.14], [-6.49, -1.5, 9.21], [-5.77, -6.7, 9.21], [-7.5, -8.86, 9.62], [-11.48, -9.88, 10.26], [-8.57, -4.79, 10.06], [-9.73, -0.79, 10.86], [-11.37, -2.98, 11.16], [-10.81, -8.06, 11.19], [-7.44, -6.21, 11.3], [-10.28, -5.11, 11.42], [-7.95, -3.3, 11.59], [-8.51, -8.34, 11.68], [-6.84, -0.38, 11.97], [-8.59, -1.45, 12.58], [-11.45, -6.53, 12.58], [-10.33, -2.55, 13.24], [-8.67, -4.67, 13.52], [-9.24, -9.77, 13.56], [-6.84, -7.98, 13.74], [-9.71, -6.81, 13.82], [-6.38, -5.02, 14.0], [-5.81, -10.12, 14.04], [-7.46, -2.1, 14.32], [-11.45, -3.19, 14.98], [-8.59, -8.27, 14.98], [-9.71, -4.28, 15.65], [-11.36, -6.41, 15.93], [-10.79, -1.37, 15.97], [-7.46, -9.72, 16.15], [-10.33, -8.55, 16.23], [-7.93, -6.76, 16.41], [-8.5, -1.71, 16.45], [-6.84, -3.84, 16.73], [-8.59, -4.93, 17.39], [-11.45, -10.0, 17.39], [-10.33, -6.02, 18.06], [-8.67, -8.15, 18.34], [-9.24, -3.11, 18.38], [-6.84, -1.31, 18.55], [-9.71, -0.15, 18.64], [-6.38, -8.5, 18.82], [-5.81, -3.45, 18.86], [-7.46, -5.58, 19.14], [-11.45, -6.67, 19.8], [-8.59, -1.6, 19.8], [-9.69, -7.71, 20.43], [-11.38, -9.92, 20.73], [-10.81, -4.84, 20.79], [-7.4, -3.04, 20.89], [-10.32, -1.93, 21.03], [-7.95, -0.08, 21.18], [-8.48, -5.14, 21.23], [-6.89, -7.31, 21.52], [-8.6, -8.38, 22.14], [-11.42, -3.34, 22.32], [-10.35, -9.41, 22.8], [-8.69, -1.4, 23.19], [-9.38, -6.78, 23.46], [-6.9, -4.87, 23.14], [-9.53, -3.7, 23.33], [-6.43, -1.79, 23.59], [-5.87, -6.99, 23.7], [-7.36, -9.07, 23.91], [-5.64, -0.13, 24.48], [-8.53, -5.03, 24.48], [-9.38, -0.69, 25.29], [-11.23, -8.52, 25.6], [-7.55, -6.37, 25.56], [-8.88, -8.48, 25.57], [-5.84, -9.65, 6.55], [-4.99, -1.63, 6.72], [-13.8, -9.9, 6.83], [-12.28, -7.49, 7.16], [-14.18, -8.08, 7.88], [-5.72, -3.04, 7.93], [-16.05, -9.2, 8.46], [-3.07, -1.11, 8.69], [-14.95, -6.39, 8.77], [-12.42, -4.47, 8.97], [-4.01, -3.26, 9.14], [-12.22, -1.5, 9.21], [-11.5, -6.7, 9.21], [-13.23, -8.86, 9.62], [-5.75, -9.88, 10.26], [-2.84, -4.79, 10.06], [-4.0, -0.79, 10.86], [-5.64, -2.98, 11.16], [-5.09, -8.06, 11.19], [-13.17, -6.21, 11.3], [-4.56, -5.11, 11.42], [-2.23, -3.3, 11.59], [-14.24, -8.34, 11.68], [-1.12, -0.38, 11.97], [-2.86, -1.45, 12.58], [-5.72, -6.53, 12.58], [-4.6, -2.55, 13.24], [-2.95, -4.67, 13.52], [-14.96, -9.77, 13.56], [-12.57, -7.98, 13.74], [-3.98, -6.81, 13.82], [-12.1, -5.02, 14.0], [-11.54, -10.12, 14.04], [-1.74, -2.1, 14.32], [-5.72, -3.19, 14.98], [-14.31, -8.27, 14.98], [-3.98, -4.28, 15.65], [-5.63, -6.41, 15.93], [-5.07, -1.37, 15.97], [-13.19, -9.72, 16.15], [-16.05, -8.55, 16.23], [-13.65, -6.76, 16.41], [-2.77, -1.71, 16.45], [-12.57, -3.84, 16.73], [-2.86, -4.93, 17.39], [-5.72, -10.0, 17.39], [-4.6, -6.02, 18.06], [-14.4, -8.15, 18.34], [-3.52, -3.11, 18.38], [-1.12, -1.31, 18.55], [-3.98, -0.15, 18.64], [-12.1, -8.5, 18.82], [-11.54, -3.45, 18.86], [-13.19, -5.58, 19.14], [-5.72, -6.67, 19.8], [-2.86, -1.6, 19.8], [-15.45, -7.77, 20.4], [-5.66, -9.95, 20.72], [-5.07, -4.82, 20.76], [-13.13, -3.0, 20.94], [-4.58, -1.91, 21.08], [-2.24, -0.06, 21.19], [-14.22, -5.13, 21.21], [-12.59, -7.37, 21.5], [-14.37, -8.4, 22.13], [-5.7, -3.34, 22.3], [-16.08, -9.47, 22.75], [-2.84, -1.43, 23.18], [-15.05, -6.55, 23.06], [-12.61, -4.84, 23.23], [-3.84, -3.64, 23.43], [-12.01, -1.7, 23.58], [-11.75, -7.04, 23.71], [-13.26, -9.11, 23.88], [-11.26, -0.02, 24.59], [-14.31, -5.09, 24.45], [-3.69, -0.61, 25.16], [-4.9, -8.31, 25.44], [-13.53, -6.51, 25.59], [-14.21, -8.7, 25.98], [-13.54, -5.75, 44.64], [-5.64, -4.41, 44.65], [-3.87, -5.09, 43.39], [-5.3, -2.55, 43.39], [-4.22, -6.96, 42.14], [-3.5, -3.21, 42.14], [-7.82, -5.77, 41.68], [-11.34, -4.42, 41.69], [-1.0, -0.02, 40.4], [-11.01, -2.56, 40.42], [-1.33, -1.9, 39.14], [-9.25, -3.22, 39.14], [-4.95, -0.69, 38.74], [-5.62, -4.43, 38.75], [-3.86, -5.1, 37.46], [-5.29, -2.56, 37.48], [-7.05, -1.9, 36.2], [-3.52, -3.22, 36.2], [-7.82, -5.76, 35.8], [-8.48, -9.51, 35.8], [-1.0, -0.02, 34.52], [-11.01, -2.56, 34.54], [-1.33, -1.9, 33.25], [-9.25, -3.22, 33.25], [-4.95, -0.69, 32.86], [-5.62, -4.43, 32.86], [-3.85, -5.07, 31.58], [-5.29, -2.56, 31.61], [-7.05, -1.91, 30.31], [-3.54, -3.21, 30.3], [-7.91, -5.43, 30.19], [-8.43, -9.45, 30.05], [-6.63, -9.8, 28.66], [-10.85, -2.17, 28.34], [-1.24, -1.4, 27.16], [-9.13, -3.17, 27.21], [-4.96, -0.68, 44.64], [-14.22, -9.49, 44.65], [-6.73, -0.01, 43.39], [-13.88, -7.62, 43.39], [-7.09, -1.89, 42.14], [-12.09, -8.28, 42.14], [-10.68, -0.7, 41.68], [-8.48, -9.5, 41.69], [-9.58, -5.1, 40.4], [-8.15, -7.63, 40.42], [-9.91, -6.97, 39.14], [-6.39, -8.3, 39.14], [-13.54, -5.76, 38.74], [-14.21, -9.51, 38.75], [-6.72, -0.02, 37.46], [-13.87, -7.63, 37.48], [-4.19, -6.97, 36.2], [-12.11, -8.3, 36.2], [-10.68, -0.69, 35.8], [-11.34, -4.43, 35.8], [-9.58, -5.1, 34.52], [-8.15, -7.63, 34.54], [-9.91, -6.97, 33.25], [-6.39, -8.3, 33.25], [-13.54, -5.76, 32.86], [-14.21, -9.51, 32.86], [-6.74, -0.05, 31.59], [-13.89, -7.64, 31.6], [-4.17, -6.92, 30.28], [-12.21, -8.38, 30.23], [-10.26, -0.24, 29.43], [-11.4, -3.81, 29.82], [-9.59, -4.77, 28.81], [-8.29, -7.38, 29.06], [-10.23, -6.78, 27.94], [-6.55, -7.78, 27.63]], "relaxed_positions_A": [[-11.56, -9.65, 6.55], [-10.71, -1.63, 6.72], [-8.07, -9.9, 6.83], [-6.56, -7.49, 7.16], [-8.45, -8.08, 7.88], [-11.44, -3.04, 7.93], [-10.32, -9.2, 8.46], [-8.8, -1.11, 8.69], [-9.23, -6.39, 8.77], [-6.7, -4.47, 8.97], [-9.73, -3.26, 9.14], [-6.49, -1.5, 9.21], [-5.77, -6.7, 9.21], [-7.5, -8.86, 9.62], [-11.48, -9.88, 10.26], [-8.57, -4.79, 10.06], [-9.73, -0.79, 10.86], [-11.37, -2.98, 11.16], [-10.81, -8.06, 11.19], [-7.44, -6.21, 11.3], [-10.28, -5.11, 11.42], [-7.95, -3.3, 11.59], [-8.51, -8.34, 11.68], [-6.84, -0.38, 11.97], [-8.59, -1.45, 12.58], [-11.45, -6.53, 12.58], [-10.33, -2.55, 13.24], [-8.67, -4.67, 13.52], [-9.24, -9.77, 13.56], [-6.84, -7.98, 13.74], [-9.71, -6.81, 13.82], [-6.38, -5.02, 14.0], [-5.81, -10.12, 14.04], [-7.46, -2.1, 14.32], [-11.45, -3.19, 14.98], [-8.59, -8.27, 14.98], [-9.71, -4.28, 15.65], [-11.36, -6.41, 15.93], [-10.79, -1.37, 15.97], [-7.46, -9.72, 16.15], [-10.33, -8.55, 16.23], [-7.93, -6.76, 16.41], [-8.5, -1.71, 16.45], [-6.84, -3.84, 16.73], [-8.59, -4.93, 17.39], [-11.45, -10.0, 17.39], [-10.33, -6.02, 18.06], [-8.67, -8.15, 18.34], [-9.24, -3.11, 18.38], [-6.84, -1.31, 18.55], [-9.71, -0.15, 18.64], [-6.38, -8.5, 18.82], [-5.81, -3.45, 18.86], [-7.46, -5.58, 19.14], [-11.45, -6.67, 19.8], [-8.59, -1.6, 19.8], [-9.71, -7.72, 20.45], [-11.38, -9.93, 20.72], [-10.81, -4.85, 20.81], [-7.4, -3.03, 20.93], [-10.31, -1.93, 21.06], [-7.95, -0.08, 21.18], [-8.48, -5.13, 21.2], [-6.9, -7.3, 21.53], [-8.6, -8.4, 22.13], [-11.42, -3.35, 22.33], [-10.35, -9.4, 22.83], [-8.69, -1.43, 23.16], [-9.36, -6.8, 23.5], [-6.88, -4.88, 23.17], [-9.54, -3.7, 23.35], [-6.44, -1.82, 23.63], [-5.87, -7.0, 23.68], [-7.36, -9.08, 23.91], [-5.64, -0.15, 24.48], [-8.52, -5.03, 24.48], [-9.38, -0.72, 25.31], [-11.28, -8.54, 25.62], [-7.58, -6.34, 25.64], [-8.91, -8.47, 25.51], [-5.84, -9.65, 6.55], [-4.99, -1.63, 6.72], [-13.8, -9.9, 6.83], [-12.28, -7.49, 7.16], [-14.18, -8.08, 7.88], [-5.72, -3.04, 7.93], [-16.05, -9.2, 8.46], [-3.07, -1.11, 8.69], [-14.95, -6.39, 8.77], [-12.42, -4.47, 8.97], [-4.01, -3.26, 9.14], [-12.22, -1.5, 9.21], [-11.5, -6.7, 9.21], [-13.23, -8.86, 9.62], [-5.75, -9.88, 10.26], [-2.84, -4.79, 10.06], [-4.0, -0.79, 10.86], [-5.64, -2.98, 11.16], [-5.09, -8.06, 11.19], [-13.17, -6.21, 11.3], [-4.56, -5.11, 11.42], [-2.23, -3.3, 11.59], [-14.24, -8.34, 11.68], [-1.12, -0.38, 11.97], [-2.86, -1.45, 12.58], [-5.72, -6.53, 12.58], [-4.6, -2.55, 13.24], [-2.95, -4.67, 13.52], [-14.96, -9.77, 13.56], [-12.57, -7.98, 13.74], [-3.98, -6.81, 13.82], [-12.1, -5.02, 14.0], [-11.54, -10.12, 14.04], [-1.74, -2.1, 14.32], [-5.72, -3.19, 14.98], [-14.31, -8.27, 14.98], [-3.98, -4.28, 15.65], [-5.63, -6.41, 15.93], [-5.07, -1.37, 15.97], [-13.19, -9.72, 16.15], [-16.05, -8.55, 16.23], [-13.65, -6.76, 16.41], [-2.77, -1.71, 16.45], [-12.57, -3.84, 16.73], [-2.86, -4.93, 17.39], [-5.72, -10.0, 17.39], [-4.6, -6.02, 18.06], [-14.4, -8.15, 18.34], [-3.52, -3.11, 18.38], [-1.12, -1.31, 18.55], [-3.98, -0.15, 18.64], [-12.1, -8.5, 18.82], [-11.54, -3.45, 18.86], [-13.19, -5.58, 19.14], [-5.72, -6.67, 19.8], [-2.86, -1.6, 19.8], [-15.46, -7.77, 20.42], [-5.65, -9.95, 20.71], [-5.08, -4.83, 20.78], [-13.13, -3.0, 20.97], [-4.58, -1.9, 21.11], [-2.24, -0.07, 21.19], [-14.23, -5.13, 21.2], [-12.61, -7.36, 21.5], [-14.37, -8.41, 22.12], [-5.7, -3.34, 22.32], [-16.08, -9.49, 22.77], [-2.84, -1.44, 23.18], [-15.05, -6.57, 23.1], [-12.6, -4.86, 23.24], [-3.84, -3.64, 23.45], [-12.03, -1.74, 23.63], [-11.74, -7.05, 23.66], [-13.24, -9.12, 23.84], [-11.26, -0.04, 24.59], [-14.31, -5.09, 24.45], [-3.7, -0.61, 25.19], [-4.94, -8.33, 25.48], [-13.51, -6.48, 25.64], [-14.19, -8.69, 25.92], [-13.55, -5.73, 44.72], [-5.65, -4.39, 44.73], [-3.88, -5.06, 43.46], [-5.31, -2.52, 43.46], [-4.24, -6.93, 42.22], [-3.52, -3.18, 42.22], [-7.84, -5.74, 41.76], [-11.35, -4.4, 41.76], [-1.01, 0.0, 40.47], [-11.03, -2.53, 40.49], [-1.34, -1.87, 39.22], [-9.26, -3.2, 39.22], [-4.97, -0.66, 38.82], [-5.64, -4.41, 38.82], [-3.87, -5.07, 37.54], [-5.3, -2.53, 37.56], [-7.07, -1.87, 36.27], [-3.54, -3.2, 36.27], [-7.83, -5.73, 35.88], [-8.5, -9.48, 35.88], [-1.01, 0.0, 34.59], [-11.03, -2.53, 34.62], [-1.34, -1.87, 33.33], [-9.26, -3.2, 33.33], [-4.97, -0.66, 32.93], [-5.64, -4.41, 32.94], [-3.87, -5.05, 31.65], [-5.3, -2.53, 31.67], [-7.07, -1.87, 30.38], [-3.55, -3.19, 30.37], [-7.91, -5.4, 30.19], [-8.37, -9.39, 30.08], [-6.58, -9.73, 28.65], [-10.82, -2.11, 28.33], [-1.23, -1.36, 27.2], [-9.12, -3.13, 27.19], [-4.97, -0.66, 44.72], [-14.24, -9.46, 44.73], [-6.74, 0.01, 43.46], [-13.9, -7.59, 43.46], [-7.1, -1.86, 42.22], [-12.1, -8.26, 42.22], [-10.7, -0.67, 41.76], [-8.49, -9.47, 41.76], [-9.6, -5.07, 40.47], [-8.16, -7.61, 40.49], [-9.93, -6.94, 39.22], [-6.4, -8.27, 39.22], [-13.55, -5.73, 38.82], [-14.22, -9.48, 38.82], [-6.73, 0.0, 37.54], [-13.89, -7.61, 37.56], [-4.21, -6.94, 36.27], [-12.12, -8.27, 36.27], [-10.69, -0.66, 35.88], [-11.36, -4.41, 35.88], [-9.6, -5.07, 34.59], [-8.17, -7.61, 34.62], [-9.93, -6.94, 33.33], [-6.4, -8.27, 33.33], [-13.55, -5.73, 32.93], [-14.22, -9.48, 32.94], [-6.75, -0.01, 31.66], [-13.9, -7.61, 31.67], [-4.2, -6.92, 30.38], [-12.16, -8.31, 30.37], [-10.25, -0.2, 29.46], [-11.35, -3.75, 29.83], [-9.59, -4.74, 28.79], [-8.27, -7.34, 29.03], [-10.24, -6.76, 27.97], [-6.55, -7.74, 27.57]], "largest_force_eV_per_A": 0.058}, "notes_on_the_results": {"warnings": ["LaInO₃'s bare levels, and so the dipole, are those of its partly filled plane, and may be far from a real surface's. So may the line-up, where the crystals hardly bond."]}, "run_times": ["structure search with the learned potential PET-MAD and D3 (232 atoms): 793 s on 16 vCPUs (AMD EPYC).", "r²SCAN+rVV10 potentials and edges of a bulk crystal in our DFT code, 2 runs (6 to 20 atoms): 6 to 13 s each on 16 vCPUs (AMD EPYC).", "HSE06 band edges of a bulk crystal in our DFT code (20 atoms): 16 s on 60 vCPUs (AMD EPYC).", "HSE06 band edges of a bulk crystal in our DFT code (6 atoms): 11 s on 16 vCPUs (AMD EPYC).", "r²SCAN+rVV10 relaxation of a slab in our DFT code, 5 runs (72 to 232 atoms): 62 to 3,621 s each on 16 vCPUs (Intel Xeon).", "r²SCAN+rVV10 single point of a slab in our DFT code, 5 runs (72 to 232 atoms): 54 to 916 s each on 16 vCPUs (Intel Xeon)."]}